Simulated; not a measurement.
{"formula": "KV2AsO8", "space_group": "C2/m", "property": "Bader charges", "method": {"name": "r²SCAN, with Bader's analysis of the density", "program": "our DFT code", "known_error": "In our tests on over 100 crystals, our DFT code's and VASP's mean charges of an element differed by 0.01 e in the median, and by about 0.3 e at most, in perchlorates, where our DFT code's match a calculation with all the electrons."}, "notes": ["Sites are numbered by element in the order of the structure's list, and are given only where an element's atoms differ by 0.05 e or more.", "A Bader charge is not an oxidation state: in a salt it's usually smaller, and in an alloy it also counts how the atoms share the space.", "Our own script averages the atoms' charges, and gives any maximum of the density on a bond between two like atoms of a non-metal or metalloid to those atoms.", "The remaining notes are on the crystal's structure and ground state.", "In a chromate or an alkali metal's vanadate, the gap in r²SCAN can be too wide, as four were by 15 to 23% in our tests."], "structure": {"cell": {"a": 8.491, "b": 5.437, "c": 7.625, "beta": 94.13}, "sites": [["K", "2a", 0, 0, 0], ["V", "4i", 0.371, 0, 0.6949], ["As", "2c", 0, 0, 0.5], ["O", "4i", 0.2139, 0, 0.5402], ["O", "4i", 0.3178, 0, 0.893], ["O", "8j", 0.0145, 0.232, 0.3301]], "relaxed_in": "r²SCAN", "starting_structure": "a guess, made by putting other elements into another crystal's structure, and relaxing or resizing it with learned potentials"}, "values": {"mean_charges_e": {"K": 0.9, "V": 2.28, "As": 2.99, "O": -1.06}, "charges_of_unlike_sites_e": {"O1": -1.07, "O2": -0.88, "O3": -1.14}, "mean_basin_volumes_Å3": {"K": 20.1, "V": 7.7, "As": 5.6, "O": 16.2}}, "ground_state": {"method": "r²SCAN", "program": "our DFT code", "energy_above_hull_meV_per_atom": 3, "magnetic_order": "none"}, "notes_on_the_results": {"notes": ["The basins leave out 3% of the cell, where the density is under 0.001 electrons per bohr³."]}, "run_times": {"this_property": ["Our DFT code, r²SCAN single point with Bader charges (12 atoms, 240 k-points): 27 s on 4 vCPUs (Intel Xeon)."]}}